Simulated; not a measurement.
{"series": "Ordered monolayers: R–COOH → RCOO* + ½ H₂; bare Cu(111); 4.55 molecules per nm²", "what_changes": "the tail", "about": "These values are gathered from the members' own records, and the series may have further members that aren't given here. A pair of members is compared in the methods that have both. The methods disagree on it if two put it in opposite orders, each by more than any stated margin, and it's otherwise too close to tell if one is within that margin. Signs are counted likewise. A percentage is null where the mean size is within the margin. Agreement between methods doesn't show that they're right.", "quantities": [{"quantity": "the energy of the equation, per molecule, in eV", "methods_and_checks": ["Plane-wave PAW DFT in VASP 6.6.1, at 0 K with no vibrations. rev-vdW-DF2 relaxed the structures, and r²SCAN+rVV10, optB88-vdW and BEEF-vdW are single points on those. These calculations missed our marks against measured monolayers, as their changes of work function are off by 69 to 87%, mostly too negative, and their energies are unchecked. A second, harder search of 55 random layers found a packing over 0.1 eV lower for 3 of them, by up to 0.3 eV (16%). It moved their changes of work function, which depend strongly on the packing, by about 0.14 eV (12%) on average, and by up to 1.6 eV."], "members": [{"member": "R = ethyl", "rev-vdW-DF2": -0.75, "r²SCAN+rVV10": -0.95, "optB88-vdW": -0.93, "BEEF-vdW": -0.52}, {"member": "R = butyl", "rev-vdW-DF2": -0.89, "r²SCAN+rVV10": -1.1, "optB88-vdW": -1.13, "BEEF-vdW": -0.65}, {"member": "R = phenyl", "rev-vdW-DF2": -1.0, "r²SCAN+rVV10": -1.25, "optB88-vdW": -1.24, "BEEF-vdW": -0.72}, {"member": "R = benzyl", "rev-vdW-DF2": -1.02, "r²SCAN+rVV10": -1.27, "optB88-vdW": -1.3, "BEEF-vdW": -0.61}, {"member": "R = octyl", "rev-vdW-DF2": -1.22, "r²SCAN+rVV10": -1.42, "optB88-vdW": -1.6, "BEEF-vdW": -0.96}, {"member": "R = 11-aminoundecyl", "rev-vdW-DF2": -1.59, "r²SCAN+rVV10": -1.8, "optB88-vdW": -2.11, "BEEF-vdW": -1.22}, {"member": "R = undec-10-enyl", "rev-vdW-DF2": -1.41, "r²SCAN+rVV10": -1.63, "optB88-vdW": -1.89, "BEEF-vdW": -1.1}, {"member": "R = undecyl", "rev-vdW-DF2": -1.46, "r²SCAN+rVV10": -1.67, "optB88-vdW": -1.96, "BEEF-vdW": -1.11}, {"member": "R = 12,12,12-trifluorododecyl", "rev-vdW-DF2": -1.57, "r²SCAN+rVV10": -1.85, "optB88-vdW": -2.14, "BEEF-vdW": -1.12}, {"member": "R = biphenyl-4-yl", "rev-vdW-DF2": -1.27, "r²SCAN+rVV10": -1.51, "optB88-vdW": -1.66, "BEEF-vdW": -0.94}, {"member": "R = dodecyl", "rev-vdW-DF2": -1.56, "r²SCAN+rVV10": -1.76, "optB88-vdW": -2.08, "BEEF-vdW": -1.22}, {"member": "R = octadecyl", "rev-vdW-DF2": -2.06, "r²SCAN+rVV10": -2.3, "optB88-vdW": -2.81, "BEEF-vdW": -1.46}], "agreement": {"margin": 0.1, "all methods": {"on_each_member's_sign": {"agree": 12, "disagree": 0}, "on_each_pair's_order": {"agree": 54, "disagree": 0, "too_close_to_tell": 12}}, "r²SCAN+rVV10 against rev-vdW-DF2": {"on_each_member's_sign": {"agree": 12, "disagree": 0}, "on_each_pair's_order": {"agree": 59, "disagree": 0, "too_close_to_tell": 7}, "mean_difference": -0.226, "mean_absolute_difference_as_percent_of_the_mean_size": 17.2, "mean_absolute_difference_in_changes_between_members_as_percent_of_their_mean_size": 6.8}, "optB88-vdW against rev-vdW-DF2": {"on_each_member's_sign": {"agree": 12, "disagree": 0}, "on_each_pair's_order": {"agree": 59, "disagree": 0, "too_close_to_tell": 7}, "mean_difference": -0.421, "mean_absolute_difference_as_percent_of_the_mean_size": 32.0, "mean_absolute_difference_in_changes_between_members_as_percent_of_their_mean_size": 45.5}, "BEEF-vdW against rev-vdW-DF2": {"on_each_member's_sign": {"agree": 12, "disagree": 0}, "on_each_pair's_order": {"agree": 54, "disagree": 0, "too_close_to_tell": 12}, "mean_difference": 0.347, "mean_absolute_difference_as_percent_of_the_mean_size": 26.4, "mean_absolute_difference_in_changes_between_members_as_percent_of_their_mean_size": 26.9}}}, {"quantity": "the change of work function, in eV", "methods_and_checks": ["Plane-wave PAW DFT in VASP 6.6.1, at 0 K with no vibrations. rev-vdW-DF2 relaxed the structures, and r²SCAN+rVV10, optB88-vdW and BEEF-vdW are single points on those. These calculations missed our marks against measured monolayers, as their changes of work function are off by 69 to 87%, mostly too negative, and their energies are unchecked. A second, harder search of 55 random layers found a packing over 0.1 eV lower for 3 of them, by up to 0.3 eV (16%). It moved their changes of work function, which depend strongly on the packing, by about 0.14 eV (12%) on average, and by up to 1.6 eV."], "members": [{"member": "R = ethyl", "rev-vdW-DF2": -1.07, "r²SCAN+rVV10": -1.12, "optB88-vdW": -1.02, "BEEF-vdW": -0.89}, {"member": "R = butyl", "rev-vdW-DF2": -1.1, "r²SCAN+rVV10": -1.15, "optB88-vdW": -1.07, "BEEF-vdW": -0.91}, {"member": "R = phenyl", "rev-vdW-DF2": -1.36, "r²SCAN+rVV10": -1.43, "optB88-vdW": -1.35, "BEEF-vdW": -1.2}, {"member": "R = benzyl", "rev-vdW-DF2": -0.82, "r²SCAN+rVV10": -0.87, "optB88-vdW": -0.76, "BEEF-vdW": -0.64}, {"member": "R = octyl", "rev-vdW-DF2": -1.06, "r²SCAN+rVV10": -1.11, "optB88-vdW": -1.03, "BEEF-vdW": -0.87}, {"member": "R = 11-aminoundecyl", "rev-vdW-DF2": -1.96, "r²SCAN+rVV10": -2.03, "optB88-vdW": -1.9, "BEEF-vdW": -1.74}, {"member": "R = undec-10-enyl", "rev-vdW-DF2": -0.72, "r²SCAN+rVV10": -0.76, "optB88-vdW": -0.64, "BEEF-vdW": -0.53}, {"member": "R = undecyl", "rev-vdW-DF2": -1.07, "r²SCAN+rVV10": -1.12, "optB88-vdW": -1.01, "BEEF-vdW": -0.88}, {"member": "R = 12,12,12-trifluorododecyl", "rev-vdW-DF2": 0.29, "r²SCAN+rVV10": 0.25, "optB88-vdW": 0.36, "BEEF-vdW": 0.49}, {"member": "R = biphenyl-4-yl", "rev-vdW-DF2": -1.4, "r²SCAN+rVV10": -1.47, "optB88-vdW": -1.31, "BEEF-vdW": -1.24}, {"member": "R = dodecyl", "rev-vdW-DF2": -1.07, "r²SCAN+rVV10": -1.12, "optB88-vdW": -0.98, "BEEF-vdW": -0.88}, {"member": "R = octadecyl", "rev-vdW-DF2": -1.14, "r²SCAN+rVV10": -1.2, "optB88-vdW": -1.1, "BEEF-vdW": -0.96}], "agreement": {"margin": 0.3, "all methods": {"on_each_member's_sign": {"agree": 11, "disagree": 0, "too_close_to_tell": 1}, "on_each_pair's_order": {"agree": 33, "disagree": 0, "too_close_to_tell": 33}}, "r²SCAN+rVV10 against rev-vdW-DF2": {"on_each_member's_sign": {"agree": 11, "disagree": 0, "too_close_to_tell": 1}, "on_each_pair's_order": {"agree": 36, "disagree": 0, "too_close_to_tell": 30}, "mean_difference": -0.0542, "mean_absolute_difference_as_percent_of_the_mean_size": 5.0, "mean_absolute_difference_in_changes_between_members_as_percent_of_their_mean_size": 2.2}, "optB88-vdW against rev-vdW-DF2": {"on_each_member's_sign": {"agree": 11, "disagree": 0, "too_close_to_tell": 1}, "on_each_pair's_order": {"agree": 33, "disagree": 0, "too_close_to_tell": 33}, "mean_difference": 0.0558, "mean_absolute_difference_as_percent_of_the_mean_size": 5.1, "mean_absolute_difference_in_changes_between_members_as_percent_of_their_mean_size": 5.5}, "BEEF-vdW against rev-vdW-DF2": {"on_each_member's_sign": {"agree": 11, "disagree": 0, "too_close_to_tell": 1}, "on_each_pair's_order": {"agree": 36, "disagree": 0, "too_close_to_tell": 30}, "mean_difference": 0.186, "mean_absolute_difference_as_percent_of_the_mean_size": 17.1, "mean_absolute_difference_in_changes_between_members_as_percent_of_their_mean_size": 3.3}}}]}